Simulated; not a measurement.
{"material": "Pnna GeAsSe(001) on I-42m Cu₂ZnGeS₄(001)", "family": "junctions of semiconductors and insulators", "design": {"substrate": "Cu2ZnGeS4", "film": "GeAsSe", "fit": 1}, "method": "One abrupt interface between two stoichiometric slabs in vacuum, at 0 K, with the film strained to the substrate. Indices are on the axes of each space group's standard setting. Each crystal was relaxed beforehand in r²SCAN+rVV10 in VASP. The learned potential PET-MAD ranked its faces and endings, and with D3 chose the arrangement, and but for magnetic metals and some other magnets set the film's thinning and inner displacements and each slab's far face, which DFT holds as they are. r²SCAN+rVV10 in our DFT code (PAW, 480 eV, dipole correction) relaxed up to 6 Å on each side of the interface, and the same atoms of each slab alone, for up to three pairs of endings. The values are those of the pair with the highest work of separation less the cost of its two cuts, which is the potential's less what the bare slabs gain in DFT. Band edges are those of the unstrained bulk crystals in HSE06, plus any spin–orbit shift from r²SCAN in VASP, lined up by the atoms' potentials in each slab's middle, and followed to the interface along any field there.", "check_against_measurements": {"summary": "The valence offsets were compared with published measurements on 103 pairs, whatever face was measured, and the conduction offsets on 40, many of them derived from measured gaps. They were 0.91 and 0.93 eV off (root mean square). Half of the valence offsets were within 0.38 eV, but 19 missed by over 1 eV, and the worst by 3.9 eV. Sorted afterwards, those with a face that is said to be made neutral by a partly filled plane, or with a warning of a field, did no better than predicting no change, and those with a gap of over 6 eV were about 1.2 eV off. The work and the dipole are unchecked. About a fifth of the library was added after this comparison: most of its magnets, ordered alloys and semimetals, every crystal of over 24 atoms, and those with Pr, Nd or a noble gas.", "properties": {"valence offset": {"bar": "missed, with a mean error in a change of 0.92 eV, against a bar of 0.35 and 1.76 for predicting no change", "least_change_taken_as_resolved": "0.95 eV"}, "conduction offset": {"bar": "missed, with a mean error in a change of 0.70 eV, against a bar of 0.35 and 1.42 for predicting no change", "least_change_taken_as_resolved": "0.95 eV"}}}, "warnings": ["Nothing tests how far the two crystals would react in time, or whether this interface could be grown. Other faces, endings or oxygen contents can give very different values."], "caution": "Some of these results are doubtful; see the notes after them.", "substrate": {"formula": "Cu2ZnGeS4", "space_group": "I-42m", "lattice_lengths_A": [5.262, 5.262, 10.58], "face": "(001)", "cells_in_the_ending": 1, "outer_planes_before_relaxing": "Cu, S₂ at 1.3 Å, ZnGe at 2.6 Å (the cut goes through a plane of Cu₂, and leaves it partly filled, with Cu)", "on_the_relaxed_bare_face": "each element's outermost atom lies at a depth of 0.0 Å for Cu, 0.3 Å for S, 1.6 Å for Zn and 1.7 Å for Ge", "hse06_gap_eV": 1.66, "r2scan_rvv10_gap_without_spin_orbit_coupling_eV": 0.8, "spin_orbit_coupling_included": true, "bare_ionisation_energy_eV": 5.41, "bare_electron_affinity_eV": 3.75}, "film": {"formula": "GeAsSe", "space_group": "Pnna", "lattice_lengths_A": [5.091, 10.189, 11.843], "face": "(001)", "cells_in_the_ending": 1, "outer_planes_before_relaxing": "As₂Se₂, Ge₃ at 1.6 Å, Ge at 1.8 Å", "on_the_relaxed_bare_face": "each element's outermost atom lies at a depth of 0.0 Å for Se, 0.3 Å for As and 1.5 Å for Ge", "note": "The lattice lengths are the unstrained crystal's, and the bare levels the strained film's.", "hse06_gap_eV": 2.28, "r2scan_rvv10_gap_without_spin_orbit_coupling_eV": 1.83, "spin_orbit_coupling_included": true, "bare_ionisation_energy_eV": 6.13, "bare_electron_affinity_eV": 3.85}, "fit": "1 cell of GeAsSe(001) on 2 of Cu₂ZnGeS₄(001), with [100] along [100], in 55.4 Å² and 128 atoms; the film is strained by +3.4% and +3.3% in the plane and −3.1% along its normal", "values": {"valence_offset_eV": -1.13, "conduction_offset_eV": -0.51, "work_of_separation_J_per_m2": 0.54, "shortest_distance_across_A": 2.48, "interface_dipole_eV": -0.42, "alignment": "staggered (type II), with the lower conduction edge in GeAsSe and the higher valence edge in Cu₂ZnGeS₄"}, "standard_errors": {}, "definitions": {"valence_offset_eV": "The film's valence edge less the substrate's.", "conduction_offset_eV": "The film's conduction edge less the substrate's.", "work_of_separation_J_per_m2": "The energy to part the interface into two relaxed slabs, with the film still strained.", "shortest_distance_across_A": "The shortest distance between an atom of the substrate and one of the film.", "interface_dipole_eV": "How far joining raises the film's levels against the substrate's, from where a common vacuum level puts them."}, "search": ["the learned potential PET-MAD, with D3's dispersion, relaxed 32 placings, and has a work of separation of 0.58 J/m² for this one", "Cu₂ZnGeS₄ ends, before relaxing and in one cell of its face, in Cu, S₂ at 1.3 Å, ZnGe at 2.6 Å (the cut goes through a plane of Cu₂, and leaves it partly filled, with Cu)", "GeAsSe ends, before relaxing and in one cell of its face, in As₂Se₂, Ge₃ at 1.6 Å, Ge at 1.8 Å"], "other_endings": [], "bonding": "shortest distance across 2.48 Å (As–Cu, the film's atom first); contacts within 1.17 times their covalent radii and 0.7 Å of both atoms' shortest: As–Cu 3.6 per nm² at 2.48–2.49 Å, Se–Cu 3.6 per nm² at 2.52 Å", "structure": {"cell_A": [[5.262, 0.0, 0.0], [0.0, 10.525, 0.0], [0.0, 0.0, 60.48]], "symbols": "Cu S S Zn Ge S S Cu Cu S S Zn Ge S S Cu Cu S S Zn Ge S S Cu Cu S S Zn Ge S S Cu Cu S S Zn Ge S S Cu Cu S S Zn Ge S S Cu Cu S S Zn Ge S S Cu Cu S S Zn Ge S S Cu Cu S S Zn Ge S S Cu Cu S S Zn Ge S S Cu Se Se As As Ge Ge Ge Ge As As Se Se Se Se As As Ge Ge Ge Ge As As Se Se Se Se As As Ge Ge Ge Ge As As Se Se Se Se As As Ge Ge Ge Ge As As Se Se", "substrate_atoms": 80, "positions_from_the_learned_potential_A": [[2.62, 0.0, 6.62], [1.22, 1.54, 6.87], [4.03, 3.74, 6.87], [5.26, 0.0, 8.21], [2.63, 2.63, 8.25], [1.36, 3.93, 9.6], [3.9, 1.35, 9.6], [0.0, 2.63, 10.88], [2.63, 0.0, 10.91], [3.99, 3.99, 12.2], [1.28, 1.28, 12.2], [2.63, 2.63, 13.55], [0.0, 0.0, 13.55], [3.99, 1.28, 14.89], [1.28, 3.99, 14.89], [2.63, 0.0, 16.19], [0.0, 2.63, 16.19], [1.36, 1.36, 17.49], [3.91, 3.91, 17.49], [0.0, 0.0, 18.84], [2.63, 2.63, 18.84], [1.36, 3.91, 20.18], [3.91, 1.36, 20.18], [0.0, 2.63, 21.48], [2.63, 0.0, 21.48], [3.99, 3.99, 22.78], [1.28, 1.28, 22.78], [2.63, 2.63, 24.13], [0.0, 0.0, 24.13], [3.99, 1.28, 25.47], [1.28, 3.99, 25.47], [2.64, 10.52, 26.77], [0.0, 2.63, 26.79], [1.39, 1.37, 28.06], [3.93, 3.94, 28.07], [0.01, 10.52, 29.38], [2.64, 2.68, 29.43], [1.34, 3.84, 30.81], [4.05, 1.49, 30.72], [2.64, 5.25, 32.02], [2.62, 5.27, 6.62], [1.22, 6.8, 6.87], [4.03, 9.0, 6.87], [5.26, 5.27, 8.21], [2.63, 7.9, 8.25], [1.36, 9.19, 9.6], [3.9, 6.61, 9.6], [0.0, 7.89, 10.88], [2.63, 5.27, 10.91], [3.99, 9.25, 12.2], [1.28, 6.54, 12.2], [2.63, 7.89, 13.55], [0.0, 5.26, 13.55], [3.99, 6.54, 14.89], [1.28, 9.25, 14.89], [2.63, 5.26, 16.19], [0.0, 7.89, 16.19], [1.36, 6.62, 17.49], [3.91, 9.17, 17.49], [0.0, 5.26, 18.84], [2.63, 7.89, 18.84], [1.36, 9.17, 20.18], [3.91, 6.62, 20.18], [0.0, 7.89, 21.48], [2.63, 5.26, 21.48], [3.99, 9.25, 22.78], [1.28, 6.54, 22.78], [2.63, 7.89, 24.13], [0.0, 5.26, 24.13], [3.99, 6.54, 25.47], [1.28, 9.25, 25.47], [2.64, 5.25, 26.77], [0.01, 7.88, 26.79], [1.34, 6.58, 28.07], [3.88, 9.14, 28.07], [0.01, 5.26, 29.51], [2.63, 7.83, 29.43], [1.22, 9.03, 30.72], [3.93, 6.67, 30.81], [2.62, 0.01, 31.4], [3.59, 6.86, 53.86], [1.73, 3.61, 53.86], [4.42, 0.84, 53.57], [0.89, 9.62, 53.57], [2.66, 5.24, 52.4], [0.31, 2.59, 52.22], [5.01, 7.87, 52.21], [2.66, 10.49, 52.0], [4.43, 4.35, 50.86], [0.89, 6.12, 50.85], [3.55, 8.83, 50.56], [1.76, 1.64, 50.57], [4.36, 1.59, 48.08], [0.96, 8.91, 48.08], [3.54, 6.14, 47.85], [1.81, 4.35, 47.86], [0.03, 10.51, 46.6], [2.41, 7.88, 46.46], [2.93, 2.61, 46.45], [0.04, 5.25, 46.31], [3.53, 9.61, 45.05], [1.8, 0.88, 45.05], [4.37, 3.64, 44.83], [0.98, 6.85, 44.83], [3.59, 6.85, 42.34], [1.72, 3.64, 42.33], [4.42, 0.88, 42.12], [0.88, 9.61, 42.12], [2.65, 5.25, 40.86], [0.27, 2.62, 40.72], [5.02, 7.88, 40.71], [2.65, 10.51, 40.57], [4.42, 4.36, 39.31], [0.89, 6.15, 39.3], [3.58, 8.9, 39.09], [1.71, 1.6, 39.1], [4.41, 1.68, 36.56], [0.89, 8.82, 36.56], [3.52, 6.14, 36.42], [1.77, 4.35, 36.43], [0.01, 10.51, 35.15], [2.41, 7.84, 34.98], [2.88, 2.66, 34.98], [0.01, 5.24, 34.88], [3.52, 9.61, 33.62], [1.77, 0.87, 33.62], [4.23, 3.77, 33.3], [1.06, 6.73, 33.31]], "relaxed_positions_A": [[2.62, 0.0, 6.62], [1.22, 1.54, 6.87], [4.03, 3.74, 6.87], [5.26, 0.0, 8.21], [2.63, 2.63, 8.25], [1.36, 3.93, 9.6], [3.9, 1.35, 9.6], [0.0, 2.63, 10.88], [2.63, 0.0, 10.91], [3.99, 3.99, 12.2], [1.28, 1.28, 12.2], [2.63, 2.63, 13.55], [0.0, 0.0, 13.55], [3.99, 1.28, 14.89], [1.28, 3.99, 14.89], [2.63, 0.0, 16.19], [0.0, 2.63, 16.19], [1.36, 1.36, 17.49], [3.91, 3.91, 17.49], [0.0, 0.0, 18.84], [2.63, 2.63, 18.84], [1.36, 3.91, 20.18], [3.91, 1.36, 20.18], [0.0, 2.63, 21.48], [2.63, 0.0, 21.48], [3.99, 3.99, 22.78], [1.28, 1.28, 22.78], [2.63, 2.63, 24.13], [0.0, 0.0, 24.13], [3.99, 1.28, 25.47], [1.28, 3.99, 25.47], [2.63, 10.52, 26.77], [-0.0, 2.63, 26.78], [1.38, 1.37, 28.06], [3.92, 3.93, 28.07], [0.01, 10.52, 29.37], [2.64, 2.67, 29.42], [1.33, 3.84, 30.81], [4.04, 1.48, 30.72], [2.64, 5.25, 32.0], [2.62, 5.27, 6.62], [1.22, 6.8, 6.87], [4.03, 9.0, 6.87], [5.26, 5.27, 8.21], [2.63, 7.9, 8.25], [1.36, 9.19, 9.6], [3.9, 6.61, 9.6], [0.0, 7.89, 10.88], [2.63, 5.27, 10.91], [3.99, 9.25, 12.2], [1.28, 6.54, 12.2], [2.63, 7.89, 13.55], [0.0, 5.26, 13.55], [3.99, 6.54, 14.89], [1.28, 9.25, 14.89], [2.63, 5.26, 16.19], [0.0, 7.89, 16.19], [1.36, 6.62, 17.49], [3.91, 9.17, 17.49], [0.0, 5.26, 18.84], [2.63, 7.89, 18.84], [1.36, 9.17, 20.18], [3.91, 6.62, 20.18], [0.0, 7.89, 21.48], [2.63, 5.26, 21.48], [3.99, 9.25, 22.78], [1.28, 6.54, 22.78], [2.63, 7.89, 24.13], [0.0, 5.26, 24.13], [3.99, 6.54, 25.47], [1.28, 9.25, 25.47], [2.63, 5.26, 26.77], [0.01, 7.88, 26.78], [1.35, 6.59, 28.07], [3.89, 9.14, 28.06], [0.01, 5.26, 29.49], [2.63, 7.84, 29.42], [1.23, 9.03, 30.72], [3.94, 6.68, 30.81], [2.64, -0.0, 31.47], [3.59, 6.86, 53.87], [1.73, 3.61, 53.86], [4.42, 0.84, 53.57], [0.89, 9.62, 53.57], [2.66, 5.24, 52.41], [0.31, 2.6, 52.22], [5.0, 7.87, 52.21], [2.65, 10.5, 52.01], [4.43, 4.35, 50.86], [0.89, 6.12, 50.86], [3.55, 8.84, 50.57], [1.76, 1.64, 50.57], [4.35, 1.59, 48.08], [0.96, 8.91, 48.08], [3.53, 6.14, 47.86], [1.8, 4.36, 47.86], [0.03, 10.51, 46.6], [2.41, 7.88, 46.47], [2.92, 2.62, 46.45], [0.04, 5.25, 46.31], [3.53, 9.61, 45.05], [1.8, 0.88, 45.05], [4.37, 3.64, 44.83], [0.97, 6.85, 44.83], [3.58, 6.85, 42.34], [1.71, 3.65, 42.34], [4.41, 0.88, 42.12], [0.88, 9.62, 42.12], [2.64, 5.25, 40.86], [0.26, 2.62, 40.72], [5.02, 7.88, 40.71], [2.65, 10.51, 40.57], [4.41, 4.36, 39.31], [0.88, 6.15, 39.3], [3.58, 8.91, 39.1], [1.7, 1.6, 39.11], [4.42, 1.72, 36.57], [0.86, 8.79, 36.57], [3.51, 6.14, 36.4], [1.77, 4.36, 36.4], [0.01, 10.51, 35.17], [2.4, 7.84, 34.97], [2.89, 2.66, 34.97], [0.01, 5.25, 34.84], [3.52, 9.62, 33.62], [1.76, 0.88, 33.63], [4.22, 3.76, 33.28], [1.07, 6.74, 33.28]], "largest_force_eV_per_A": 0.028}, "notes_on_the_results": {"known_limit": "Our DFT code often warns that a k-mesh, which is shifted off Γ, lacks the crystal's symmetry. For 107 bulk crystals with that warning, the HSE06 gaps were within 0.1 eV of VASP's. Its effect on the slabs is untested. ", "warnings": ["Cu₂ZnGeS₄'s bare levels, and so the dipole, are those of its partly filled plane, and may be far from a real surface's. So may the line-up, where the crystals hardly bond."]}, "run_times": ["structure search with the learned potential PET-MAD and D3 (128 atoms): 427 s on 16 vCPUs (AMD EPYC).", "r²SCAN+rVV10 potentials and edges of a bulk crystal in our DFT code, 2 runs (8 to 24 atoms): 7 to 32 s each on 16 vCPUs (AMD EPYC, Intel Xeon).", "HSE06 band edges of a bulk crystal in our DFT code (8 atoms): 18 s on 16 vCPUs (AMD EPYC).", "HSE06 band edges of a bulk crystal in our DFT code (24 atoms): 33 s on 60 vCPUs (Intel Xeon).", "r²SCAN+rVV10 relaxation of a slab in our DFT code, 3 runs (48 to 128 atoms): 48 to 208 s each on 16 vCPUs (AMD EPYC).", "r²SCAN+rVV10 single point of a slab in our DFT code, 3 runs (48 to 128 atoms): 40 to 133 s each on 16 vCPUs (AMD EPYC, Intel Xeon)."]}